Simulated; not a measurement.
{"formula": "V2WTe6", "space_group": "C2/m", "property": "magnetocrystalline anisotropy and orbital moments", "method": {"name": "r²SCAN with spin–orbit coupling, in the projected form, by second variation, summed by tetrahedra", "program": "dft", "known_error": "On 20 ferromagnetic metals in our tests, given their measured structures and orders, it had the measured easy direction for 16 and the anisotropy constant within a factor of two for 10, but another order can reverse its sign. r²SCAN has no unique form for spins that can tilt. On 60 random magnets with small cells, in the DFT code but with smearing, older PAW data and coarser k-meshes, the spin–orbit part in its multicollinear form, which we trust less, differed from the projected form's by a median of 21%, and had the other sign for 6. In the projected form, second variation came within 10% of self-consistent runs for 56 of the 58 of those that had both."}, "notes": ["These values belong to the calculated collinear order, which may well not be the real one, and another order would have others.", "The anisotropy is for 0 K, and includes the dipolar energy. We haven't tested the orbital moments against measurements.", "An element's sites are numbered as they come in the structure.", "The remaining notes are on the crystal's structure and ground state.", "r²SCAN+rVV10 can give a metal moments that are too large, or that the real one lacks, and can choose the wrong order."], "caution": "Some of these results are doubtful; see the notes after them.", "structure": {"cell": {"a": 17.418, "b": 3.586, "c": 8.135, "beta": 112.78}, "sites": [["V", "4i", 0.3459, 0, 0.6939], ["W", "2a", 0, 0, 0], ["Te", "4i", 0.1681, 0, 0.0767], ["Te", "4i", 0.1719, 0, 0.5712], ["Te", "4i", 0.4956, 0, 0.2522]], "relaxed_in": "r²SCAN+rVV10", "starting_structure": "a guess, made by putting other elements into a known structure and scaling its cell"}, "values": {"anisotropy_constant_MJ_per_m3": 0.46, "anisotropy_energy_meV_per_magnetic_atom": 0.34, "easy_axis": "b", "hard_axis": "[−0.26 0 1]", "direction_is_clear_of_the_k_point_error": true, "orbital_moments_μB": {"spins along b": {"V": 0.023, "Te1": 0.008, "Te2": 0.006, "Te3": 0.001}, "spins along [0.60 0 1]": {"V": -0.004, "Te1": 0.006, "Te2": 0.008, "Te3": 0.003}}}, "ground_state": {"method": "r²SCAN+rVV10", "program": "dft", "energy_above_hull_meV_per_atom": 131, "magnetic_order": "antiferromagnetic"}, "notes_on_the_results": {"notes": ["In the calculated order, spins are parallel out to 3.59 Å, and opposed in all of the V–V pairs at 4.02 Å and in all at 5.74 Å. The real crystal's pattern can be another.", "Spin–orbit coupling is added to the collinear state by second variation. In r²SCAN the spin moments within atomic spheres are V ±1.44, Te1 ±0.06, Te2 ±0.04 μB.", "The easiest direction is b. Spins along [0.60 0 1] cost 0.336 meV per magnetic atom more, and along [−0.26 0 1], the hardest, 2.140. The barrier between the first two is K = 0.46 MJ/m³, to within about 0.11 from the k-points and how they are summed.", "In meV per magnetic atom, the energy along [0.60 0 1] less that along b is made of +0.166 from spin–orbit coupling in second variation with smearing, +0.158 from removing the smearing and +0.011 from the dipolar fields between the atoms (without a sample's shape). Half the change in each element's spin–orbit energy is V −0.089, W −0.319, Te +0.488. That splits what two elements cause together equally between them, and would add up to the first part if second order were exact. The shares leave out what removing the smearing adds, so they are at best a rough guide to which element causes the anisotropy.", "Orbital moments are means over a site's atoms, projected on orthogonalised (Löwdin) atomic orbitals, in second variation, and positive where parallel to the atom's spin.", "The elements' parts nearly cancel, so second variation may be far off a self-consistent result.", "The dipolar part is summed over the spin density of the run without spin–orbit coupling. It leaves out each atom's field on itself, taking an atom to be all the points that lie nearest to it.", "In its projected form, r²SCAN sees the spin density only along the direction that is being tested, so a tilt of the spins away from that direction has no exchange field.", "The finest k-mesh has 6,075 points. The directions' energies are summed on it by tetrahedra, which have no smearing but converge more slowly with the k-mesh. The density, the spin and orbital moments and the elements' shares have a Gaussian smearing of 0.1 eV. The PAW data and the cutoff, of 429 eV, are the defaults of the DFT code.", "The remaining notes are on the crystal's structure and ground state.", "The ground state's bands, in r²SCAN+rVV10, touch or overlap only slightly, and that functional can close a real gap."]}, "run_times": {"this_property": ["r²SCAN single point (9 atoms, 225 k-points, spin-polarised): 23 s on 8 vCPUs (Intel Xeon).", "NumPy and SciPy, dipolar sum over the spin density: 3 s on 8 vCPUs (Intel Xeon).", "r²SCAN single point with force-theorem magnetic anisotropy, continued from the converged state, 2 runs (9 atoms, 225 k-points, spin-polarised): 4.5 min (1,800-point k-mesh for the non-self-consistent bands) and 10 min (6,075-point k-mesh for the non-self-consistent bands) on 8 vCPUs (Intel Xeon).", "Together these used 2.0 vCPU-hours."]}}